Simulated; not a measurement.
{"material": "P-62m TaN(10-10) on R-3m B(10-11)", "family": "metals on semiconductors and insulators", "design": {"substrate": "B", "film": "TaN", "fit": 1}, "method": "One abrupt interface between two stoichiometric slabs in vacuum, at 0 K, with the film strained to the substrate. Indices are on the axes of each space group's standard setting. Each crystal was relaxed beforehand in r²SCAN+rVV10 in VASP. The learned potential PET-MAD ranked its faces and endings, and with D3 chose the arrangement, and but for magnetic metals and some other magnets set the film's thinning and inner displacements and each slab's far face, which DFT holds as they are. r²SCAN+rVV10 in our DFT code (PAW, 480 eV, dipole correction) relaxed up to 6 Å on each side of the interface, and the same atoms of each slab alone, for up to three pairs of endings. The values are those of the pair with the highest work of separation less the cost of its two cuts, which is the potential's less what the bare slabs gain in DFT. Band edges are those of the unstrained bulk crystals in HSE06, plus any spin–orbit shift from r²SCAN in VASP, lined up by the atoms' potentials in each slab's middle, and followed to the interface along any field there.", "check_against_measurements": {"summary": "The barriers were compared with published measurements on 249 pairs, whatever face was measured and with a pair's two barriers related by its measured gap, and were 0.45 eV off for electrons and 0.53 for holes (root mean square), with the largest misses on wide gaps. Their differences between two substrates under one metal beat predicting none, though for electrons only narrowly without the gaps of over 5 eV, but those between two metals on one substrate didn't: they were 0.44 eV off against 0.38, though 70% of those measured at 0.2 eV or more had the right sign. The works were compared with those of 62 pairs, mostly from liquid drops on ceramics or glass and then raised by 28% (the median by which the solid metals' calculated surface energies exceed their liquids' measured surface tensions), and were 0.76 J/m² too high on average, most of all on nitrides, SiC and diamond, and their differences were worse than predicting none (1.04 against 0.54 J/m²). The dipole is unchecked. Where two metals' barriers were calculated to differ by 0.65 eV or more, the measured difference was typically a third of that, so a ranking of metals is the calculation's, and may not hold in real contacts. The 25 electron barriers that were calculated at 0.6 eV or less, with 1.5 eV or more for holes, were 0.5 eV too low on average. About a fifth of the library was added after this comparison: most of its magnets, ordered alloys and semimetals, every crystal of over 24 atoms, and those with Pr, Nd or a noble gas. Eleven electron barriers with those metals, seven of them Cr's, were then 0.77 eV off, or 0.43 without Cr on BN, which was 2.2 eV too low. Three more were stopped unfinished.", "properties": {"electron barrier": {"bar": "missed, with an error in a change of substrate of 0.63 eV, against a bar of 0.40 and 1.31 for predicting no change", "least_change_taken_as_resolved": "0.65 eV"}, "hole barrier": {"bar": "missed, with an error in a change of substrate of 0.80 eV, against a bar of 0.40 and 1.71 for predicting no change", "least_change_taken_as_resolved": "0.8 eV"}}, "failed": {"a barrier's change between two metals on one substrate": "an error of 0.44 eV, against a bar of 0.40 and 0.38 for predicting no change", "work of separation": "an error in a change of 1.04 J/m², against a bar of 0.45 and 0.54 for predicting no change"}}, "known_limit": "Against measurements of liquid metals on crystals with a gap, this method's works of separation did worse than predicting no change. They are those of ideal, clean faces, and can be many times the measured ones, above all on diamond, SiC and nitrides. Our DFT code often warns that a k-mesh, which is shifted off Γ, lacks the crystal's symmetry. For 107 bulk crystals with that warning, the HSE06 gaps were within 0.1 eV of VASP's. Its effect on the slabs is untested.", "warnings": ["Nothing tests how far the two crystals would react in time, or whether this interface could be grown. Other faces, endings or oxygen contents can give very different values."], "caution": "Some of these results are doubtful; see the notes after them.", "substrate": {"formula": "B", "space_group": "R-3m", "lattice_lengths_A": [4.896, 4.896, 12.508], "face": "(10-11)", "cells_in_the_ending": 1, "outer_planes_before_relaxing": "B₂, B₂ at 0.6 Å, B₄ at 1.5 Å, B₂ at 2.4 Å", "hse06_gap_eV": 2.05, "r2scan_rvv10_gap_without_spin_orbit_coupling_eV": 1.59, "spin_orbit_coupling_included": false, "bare_ionisation_energy_eV": 5.29, "bare_electron_affinity_eV": 3.23}, "film": {"formula": "TaN", "space_group": "P-62m", "lattice_lengths_A": [5.193, 5.193, 2.905], "face": "(10-10)", "cells_in_the_ending": 1, "outer_planes_before_relaxing": "TaN, TaN at 1.6 Å, TaN at 2.9 Å", "on_the_relaxed_bare_face": "each element's outermost atom lies at a depth of 0.0 Å for Ta and 0.1 Å for N", "note": "The lattice lengths are the unstrained crystal's, and the bare levels the strained film's.", "bare_work_function_eV": 3.86}, "fit": "3 cells of TaN(10-10) on 2 of B(10-11), with [1-210] along [1-10-1], in 43.1 Å² and 150 atoms; the film is strained by −0.7% and −4.1% in the plane and +2.0% along its normal", "values": {"electron_barrier_eV": 1.5, "hole_barrier_eV": 0.55, "work_of_separation_J_per_m2": 4.69, "shortest_distance_across_A": 1.53, "interface_dipole_eV": -0.88}, "standard_errors": {}, "definitions": {"electron_barrier_eV": "The substrate's conduction edge less the Fermi level.", "hole_barrier_eV": "The Fermi level less the substrate's valence edge.", "work_of_separation_J_per_m2": "The energy to part the interface into two relaxed slabs, with the film still strained.", "shortest_distance_across_A": "The shortest distance between an atom of the substrate and one of the film.", "interface_dipole_eV": "How far joining raises the film's levels against the substrate's, from where a common vacuum level puts them."}, "search": ["the learned potential PET-MAD, with D3's dispersion, relaxed 48 placings of 3 pairs of endings, and has a work of separation of 4.71 J/m² for this one", "B ends, before relaxing and in one cell of its face, in B₂, B₂ at 0.6 Å, B₄ at 1.5 Å, B₂ at 2.4 Å", "TaN ends, before relaxing and in one cell of its face, in TaN, TaN at 1.6 Å, TaN at 2.9 Å"], "other_endings": ["in the same DFT with TaN ending in TaN, TaN at 1.4 Å, TaN at 3.0 Å, which ranks 0.69 J/m² behind: electron barrier 1.21 eV, hole barrier 0.84 eV, dipole +0.27 eV and work of separation 3.94 J/m², with a bare work function of 4.72 eV for TaN and N–B nearest across (its joined cell's furthest atom, of B, moved 0.39 Å; less sure, for a field in a slab and states deep in a bare slab's gap)", "in the same DFT with TaN ending in TaN, TaN at 1.8 Å, which ranks 0.76 J/m² behind: electron barrier 1.59 eV, hole barrier 0.46 eV, dipole −0.04 eV and work of separation 4.08 J/m², with a bare work function of 4.78 eV for TaN and N–B nearest across (its joined cell's furthest atom, of N, moved 0.30 Å; less sure, for states deep in a bare slab's gap)"], "bonding": "shortest distance across 1.53 Å (N–B, the film's atom first); contacts within 1.17 times their covalent radii and 0.7 Å of both atoms' shortest: N–B 4.6 per nm² at 1.53–1.57 Å, Ta–B 16.2 per nm² at 2.20–2.97 Å", "structure": {"cell_A": [[2.448, 4.403, 0.0], [-7.344, 4.403, 0.0], [0.0, 0.0, 43.2]], "symbols": "B B B B B B B B B B B B B B B B B B B B B B B B B B B B B B B B B B B B B B B B B B B B B B B B B B B B B B B B B B B B B B B B B B B B B B B B B B B B B B B B B B B B B B B B B B B B B B B B Ta N N Ta Ta N Ta N N Ta Ta N Ta N N Ta Ta N Ta N N Ta Ta N Ta N N Ta Ta N Ta N N Ta Ta N Ta N N Ta Ta N Ta N N Ta Ta N Ta N N Ta Ta N", "substrate_atoms": 96, "positions_from_the_learned_potential_A": [[-4.89, 5.48, 7.43], [-4.89, 7.08, 7.47], [0.9, 1.88, 7.86], [-0.9, 1.88, 7.86], [-5.79, 4.81, 8.72], [-4.01, 4.81, 8.72], [-1.57, 3.31, 8.79], [1.57, 3.31, 8.79], [-1.0, 1.84, 9.65], [1.01, 1.84, 9.65], [-4.9, 5.31, 10.14], [-4.9, 7.1, 10.22], [0.0, 2.36, 11.26], [0.0, 4.17, 11.35], [-1.44, 3.22, 11.84], [1.44, 3.22, 11.84], [-0.87, 1.75, 12.68], [0.87, 1.75, 12.68], [-4.03, 4.65, 12.76], [-5.77, 4.65, 12.76], [1.44, 3.18, 13.61], [-1.44, 3.18, 13.61], [0.0, 2.24, 14.11], [-0.0, 4.02, 14.2], [-4.9, 8.14, 15.26], [-0.0, 1.12, 15.35], [-3.89, 4.58, 15.85], [-5.9, 4.58, 15.85], [1.58, 3.11, 16.7], [-1.58, 3.11, 16.7], [0.87, 1.61, 16.78], [-0.87, 1.61, 16.78], [-5.9, 4.54, 17.63], [-3.89, 4.54, 17.63], [-4.89, 8.0, 18.1], [0.0, 1.0, 18.2], [-4.87, 5.05, 19.26], [-4.88, 6.86, 19.3], [-6.31, 5.92, 19.8], [-3.45, 5.93, 19.82], [-5.74, 4.46, 20.7], [-4.03, 4.45, 20.72], [-1.55, 2.96, 20.74], [1.57, 2.95, 20.71], [-3.44, 5.87, 21.55], [-6.43, 5.88, 21.55], [-4.89, 4.99, 22.23], [-4.98, 6.77, 22.14], [0.0, 5.48, 7.43], [-2.45, 2.67, 7.47], [-1.55, 6.28, 7.86], [-3.35, 6.28, 7.86], [-0.89, 4.81, 8.72], [0.89, 4.81, 8.72], [-4.02, 7.72, 8.79], [-3.32, 3.31, 8.79], [-3.45, 6.24, 9.65], [-1.44, 6.24, 9.65], [-0.0, 5.31, 10.14], [-2.45, 2.69, 10.22], [-2.45, 6.77, 11.26], [-4.9, 4.17, 11.35], [-3.89, 7.62, 11.84], [-3.45, 3.22, 11.84], [-3.32, 6.16, 12.68], [-1.58, 6.16, 12.68], [0.87, 4.65, 12.76], [-0.87, 4.65, 12.76], [-3.45, 3.18, 13.61], [-3.89, 7.58, 13.61], [-2.45, 6.64, 14.11], [-4.9, 4.02, 14.2], [-2.45, 3.74, 15.26], [-2.45, 5.53, 15.35], [1.0, 4.58, 15.85], [-1.0, 4.58, 15.85], [-3.32, 3.11, 16.7], [-4.03, 7.52, 16.7], [-1.58, 6.01, 16.78], [-3.32, 6.01, 16.78], [-1.0, 4.54, 17.63], [1.0, 4.54, 17.63], [-2.45, 3.6, 18.11], [-2.45, 5.4, 18.21], [-0.02, 5.09, 19.23], [-2.46, 2.49, 19.35], [-1.43, 5.95, 19.87], [-1.01, 1.54, 19.77], [-0.85, 4.46, 20.68], [0.88, 4.47, 20.63], [-4.02, 7.36, 20.74], [-3.29, 2.98, 20.79], [-0.85, 1.49, 21.5], [-1.48, 5.92, 21.65], [0.1, 5.0, 22.04], [-2.3, 2.4, 22.22], [0.41, 4.83, 35.77], [-0.09, 0.96, 35.76], [1.08, 3.12, 34.76], [-0.9, 2.48, 34.43], [1.51, 3.88, 32.87], [0.04, 1.24, 32.91], [-0.93, 2.42, 31.38], [1.05, 3.04, 31.08], [-0.17, 0.84, 30.11], [0.29, 4.63, 29.82], [0.28, 1.67, 28.32], [1.25, 3.42, 28.3], [0.3, 4.63, 26.81], [-0.16, 0.85, 26.55], [1.09, 3.08, 25.44], [-0.93, 2.42, 25.25], [1.48, 3.93, 23.64], [-0.01, 1.12, 23.94], [-2.04, 6.3, 35.77], [-2.54, 2.43, 35.76], [-1.36, 4.59, 34.76], [-3.35, 3.95, 34.43], [-0.94, 5.35, 32.87], [-2.41, 2.71, 32.91], [-3.38, 3.89, 31.38], [-1.4, 4.51, 31.08], [-2.62, 2.31, 30.11], [-2.16, 6.1, 29.82], [-2.17, 3.14, 28.3], [-1.2, 4.89, 28.31], [-2.16, 6.11, 26.78], [-2.63, 2.31, 26.48], [-1.41, 4.48, 25.6], [-3.38, 3.92, 25.13], [-0.89, 5.45, 23.94], [-2.3, 2.82, 23.66], [-4.49, 7.77, 35.77], [-4.99, 3.9, 35.76], [-3.81, 6.06, 34.76], [-5.79, 5.42, 34.43], [-3.39, 6.82, 32.87], [-4.85, 4.18, 32.91], [-5.83, 5.36, 31.38], [-3.85, 5.98, 31.08], [-5.07, 3.78, 30.11], [-4.61, 7.56, 29.82], [-4.61, 4.6, 28.29], [-3.65, 6.36, 28.29], [-4.59, 7.57, 26.78], [-5.05, 3.79, 26.47], [-3.84, 6.03, 25.43], [-5.83, 5.34, 25.24], [-3.24, 6.82, 23.64], [-4.87, 4.25, 23.59]], "relaxed_positions_A": [[-4.89, 5.48, 7.43], [-4.89, 7.08, 7.47], [0.9, 1.88, 7.86], [-0.9, 1.88, 7.86], [-5.79, 4.81, 8.72], [-4.01, 4.81, 8.72], [-1.57, 3.31, 8.79], [1.57, 3.31, 8.79], [-1.0, 1.84, 9.65], [1.01, 1.84, 9.65], [-4.9, 5.31, 10.14], [-4.9, 7.1, 10.22], [0.0, 2.36, 11.26], [0.0, 4.17, 11.35], [-1.44, 3.22, 11.84], [1.44, 3.22, 11.84], [-0.87, 1.75, 12.68], [0.87, 1.75, 12.68], [-4.03, 4.65, 12.76], [-5.77, 4.65, 12.76], [1.44, 3.18, 13.61], [-1.44, 3.18, 13.61], [0.0, 2.24, 14.11], [0.0, 4.02, 14.2], [-4.9, 8.14, 15.26], [0.0, 1.12, 15.35], [-3.89, 4.58, 15.85], [-5.9, 4.58, 15.85], [1.58, 3.11, 16.7], [-1.58, 3.11, 16.7], [0.87, 1.61, 16.78], [-0.87, 1.61, 16.78], [-5.9, 4.54, 17.63], [-3.89, 4.54, 17.63], [-4.89, 8.0, 18.12], [0.0, 0.99, 18.22], [-4.86, 5.07, 19.3], [-4.86, 6.87, 19.33], [-6.29, 5.92, 19.83], [-3.44, 5.93, 19.88], [-5.76, 4.47, 20.76], [-4.03, 4.47, 20.8], [-1.55, 2.98, 20.79], [1.57, 2.96, 20.72], [-3.45, 5.91, 21.63], [-6.44, 5.9, 21.59], [-4.93, 5.01, 22.29], [-4.97, 6.8, 22.19], [0.0, 5.48, 7.43], [-2.45, 2.67, 7.47], [-1.55, 6.28, 7.86], [-3.35, 6.28, 7.86], [-0.89, 4.81, 8.72], [0.89, 4.81, 8.72], [-4.02, 7.72, 8.79], [-3.32, 3.31, 8.79], [-3.45, 6.24, 9.65], [-1.44, 6.24, 9.65], [-0.0, 5.31, 10.14], [-2.45, 2.69, 10.22], [-2.45, 6.77, 11.26], [-4.9, 4.17, 11.35], [-3.89, 7.62, 11.84], [-3.45, 3.22, 11.84], [-3.32, 6.16, 12.68], [-1.58, 6.16, 12.68], [0.87, 4.65, 12.76], [-0.87, 4.65, 12.76], [-3.45, 3.18, 13.61], [-3.89, 7.58, 13.61], [-2.45, 6.64, 14.11], [-4.9, 4.02, 14.2], [-2.45, 3.74, 15.26], [-2.45, 5.53, 15.35], [1.0, 4.58, 15.85], [-1.0, 4.58, 15.85], [-3.32, 3.11, 16.7], [-4.03, 7.52, 16.7], [-1.58, 6.01, 16.78], [-3.32, 6.01, 16.78], [-1.0, 4.54, 17.63], [1.0, 4.54, 17.63], [-2.46, 3.6, 18.13], [-2.45, 5.38, 18.22], [-0.03, 5.12, 19.25], [-2.48, 2.51, 19.38], [-1.45, 5.95, 19.91], [-1.02, 1.55, 19.8], [-0.84, 4.48, 20.73], [0.89, 4.48, 20.65], [-4.03, 7.37, 20.77], [-3.29, 2.99, 20.86], [-0.85, 1.51, 21.53], [-1.47, 5.94, 21.68], [0.14, 5.0, 22.09], [-2.32, 2.4, 22.28], [0.39, 4.83, 35.88], [-0.11, 0.96, 35.86], [1.07, 3.12, 34.87], [-0.91, 2.48, 34.53], [1.49, 3.88, 32.98], [0.02, 1.24, 33.02], [-0.95, 2.42, 31.48], [1.03, 3.04, 31.18], [-0.19, 0.84, 30.21], [0.27, 4.62, 29.92], [0.27, 1.68, 28.42], [1.25, 3.44, 28.42], [0.27, 4.62, 26.91], [-0.19, 0.83, 26.66], [1.04, 3.03, 25.62], [-0.96, 2.4, 25.33], [1.51, 3.9, 23.84], [-0.01, 1.17, 24.03], [-2.06, 6.3, 35.88], [-2.56, 2.42, 35.86], [-1.38, 4.58, 34.87], [-3.36, 3.95, 34.53], [-0.95, 5.34, 32.98], [-2.42, 2.71, 33.02], [-3.4, 3.89, 31.48], [-1.42, 4.51, 31.18], [-2.64, 2.31, 30.21], [-2.17, 6.09, 29.92], [-2.18, 3.14, 28.4], [-1.21, 4.91, 28.42], [-2.18, 6.09, 26.89], [-2.66, 2.3, 26.6], [-1.45, 4.47, 25.71], [-3.4, 3.9, 25.21], [-0.93, 5.36, 23.99], [-2.32, 2.81, 23.74], [-4.51, 7.76, 35.88], [-5.0, 3.89, 35.86], [-3.83, 6.05, 34.87], [-5.81, 5.41, 34.53], [-3.4, 6.81, 32.98], [-4.87, 4.17, 33.02], [-5.84, 5.36, 31.48], [-3.86, 5.98, 31.18], [-5.09, 3.77, 30.21], [-4.62, 7.56, 29.92], [-4.62, 4.61, 28.4], [-3.65, 6.37, 28.41], [-4.62, 7.56, 26.89], [-5.07, 3.76, 26.58], [-3.87, 5.98, 25.6], [-5.87, 5.32, 25.34], [-3.32, 6.82, 23.83], [-4.89, 4.26, 23.67]], "largest_force_eV_per_A": 0.059}, "notes_on_the_results": {"warnings": ["Alone, the slab of B has states deep in its gap, as a face that isn't fully reconstructed does. Its bare levels, the dipole and the work may therefore be far from a real surface's, and so may the line-up where the crystals hardly bond."]}, "run_times": ["structure search with the learned potential PET-MAD and D3 (150 atoms): 440 s on 16 vCPUs (AMD EPYC).", "r²SCAN+rVV10 potentials and edges of a bulk crystal in our DFT code (12 atoms): 4 s on 16 vCPUs (AMD EPYC).", "HSE06 band edges of a bulk crystal in our DFT code (12 atoms): 7 s on 16 vCPUs (Intel Xeon).", "r²SCAN+rVV10 relaxation of a slab in our DFT code, 7 runs (54 to 150 atoms): 45 to 358 s each on 16 vCPUs (AMD EPYC, Intel Xeon).", "r²SCAN+rVV10 single point of a slab in our DFT code, 7 runs (54 to 150 atoms): 34 to 195 s each on 16 vCPUs (AMD EPYC)."]}